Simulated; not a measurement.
{"formula": "YSiBO5", "space_group": "P3_121", "property": "elastic stiffness", "method": {"name": "r²SCAN, from the stresses under strains of about 1% with the atoms relaxed, at 0 K", "program": "dft", "known_error": "In our tests of r²SCAN on semiconductors and insulators without moments, the bulk modulus was typically 6% from the measured one (167 crystals), and the shear modulus 4%, mostly too high (57)."}, "notes": ["The constants are the independent ones, in Voigt's notation, with x along a and y in the plane of a and b.", "The first three moduli are a polycrystal's, as Hill's means of Reuss's and Voigt's bounds, and they give the sound speeds and the Debye temperature. The hydrostatic bulk modulus is a single crystal's, in the limit of zero pressure. The minimum conductivity is Cahill's estimate of what vibrations alone would carry in the same solid fully disordered, at high temperature, and isn't the crystal's.", "An elastically stable crystal can still have unstable vibrations.", "The remaining notes are on the crystal's structure and ground state.", "The gap in r²SCAN is typically 20 to 30% too narrow, by our tests."], "caution": "Some of these results are doubtful; see the notes after them.", "values": {"bulk_modulus_GPa": 159, "shear_modulus_GPa": 54.0, "young_modulus_GPa": 145, "poisson_ratio": 0.35, "elastically_stable": true, "elastic_constants_GPa": {"C11": 258, "C12": 143, "C13": 77.1, "C33": 317, "C44": 36.8, "C14": -15.7}, "density_g_per_cm3": 4.13, "hydrostatic_bulk_modulus_GPa": 159, "bulk_modulus_bounds_GPa": [159, 159], "shear_modulus_bounds_GPa": [46.0, 62.0], "universal_anisotropy_index": 1.7, "bulk_over_shear_modulus": 2.94, "young_moduli_along_x_y_z_GPa": [159, 159, 288], "linear_compressibilities_along_x_y_z_per_TPa": [2.08, 2.08, 2.14], "longitudinal_sound_speed_km_per_s": 7.47, "transverse_sound_speed_km_per_s": 3.61, "mean_sound_speed_km_per_s": 4.06, "debye_temperature_K": 553, "minimum_lattice_thermal_conductivity_W_per_m_K": 1.7}, "structure": {"cell": {"a": 6.58, "c": 6.678}, "sites": [["Y", "3a", 0.4132, 0, "1/3"], ["Si", "3b", 0.4313, 0, "5/6"], ["B", "3a", 0.8901, 0, "1/3"], ["O", "3b", 0.9547, 0, "5/6"], ["O", "6c", 0.1377, 0.619, 0.3402], ["O", "6c", 0.1616, 0.3567, 0.0312]], "relaxed_in": "r²SCAN", "starting_structure": "a guess, made by putting other elements into another crystal's structure, and relaxing or resizing it with learned potentials"}, "ground_state": {"method": "r²SCAN", "program": "dft", "energy_above_hull_meV_per_atom": 35, "magnetic_order": "none"}, "notes_on_the_results": {"notes": ["The crystal is so anisotropic that its polycrystal's shear modulus, and what follows from that, is only a rough guide.", "The remaining notes are on the crystal's structure and ground state.", "Another structure of this formula, one built by analogy with a form of NdSiBO₅, in space group P3_1, lies 17 meV per atom below the crystal."]}, "run_times": {"this_property": ["r²SCAN relaxation in a fixed cell for the elastic constants, 5 runs (24 atoms, 5×5×5 k-mesh): from 16 s (3 steps) to 1.8 min (7 steps) on 16 vCPUs (Intel Xeon), summing to 4.4 min."]}}